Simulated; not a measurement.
{"formula": "AlW4S8", "space_group": "F-43m", "property": "band gap", "method": {"name": "HSE06, without phonons or spin–orbit coupling", "program": "dft", "known_error": "We have no test on such magnets, and in our tests on 44 magnetic insulators of 3d metals HSE06 missed the measured gap by 0.7 eV on average."}, "notes": ["The least direct gap is taken within one spin.", "HSE06 with spin–orbit coupling isn't set up here for magnets.", "Spin–orbit coupling, which is left out, may change this gap.", "An atomic sphere holds only a third to three quarters of a 4d or 5d ion's spin."], "caution": "Some of these results are doubtful; see the notes after them.", "structure": {"cell": {"a": 9.76}, "sites": [["Al", "4a", 0, 0, 0], ["W", "16e", 0.3982, 0.3982, 0.3982], ["S", "16e", 0.1345, 0.1345, 0.1345], ["S", "16e", 0.6344, 0.6344, 0.6344]], "relaxed_in": "r²SCAN", "starting_structure": "a guess, made by putting other elements into a known structure and scaling its cell"}, "values": {"band_gap_eV": 0.46, "gap_type": "indirect", "valence_top_at": "X", "conduction_bottom_at": "L", "least_direct_gap_eV": 0.67, "least_direct_gap_at": "X", "band_gap_with_spin_orbit_eV": null, "sizes_of_the_largest_moments_within_atomic_spheres_μB": {"W": 0.16}}, "ground_state": {"method": "r²SCAN", "program": "dft", "energy_above_hull_meV_per_atom": 72, "band_gap_eV": 0.0, "band_gap_with_spin_orbit_eV": 0.0, "magnetic_order": "ferromagnetic"}, "notes_on_the_results": {"notes": ["Both edges belong to the minority spin.", "HSE06's state is the lower of two that were found with the d or f orbitals filled differently, by 10 meV per atom.", "HSE06 can hold up moments and open a false gap in a compound of a 4d or 5d metal that is really a metal, as many ruthenates and molybdates are.", "The remaining notes are on the crystal's structure and ground state.", "DFT often gives a metal weak moments that the real one lacks, so this one's may not be real.", "The ground state's Fermi level lies about 0.1 eV below a gap of about 1.4 eV, with 1 hole between them for every 13 atoms."]}, "run_times": {"this_property": ["HSE06 single point with band energies, 3 runs (13 atoms, 4×4×4 k-mesh, spin-polarised): from 53 s (bands at 2 k-points) to 63 s (bands at 7 k-points) on 16 vCPUs (AMD EPYC), summing to 2.9 min.", "PBEsol+U single point, 2 runs (13 atoms, 16 k-points, spin-polarised): 6 to 7 s each on 4 vCPUs (AMD EPYC).", "PBEsol+U search for the lowest filling of the orbitals (13 atoms, 16 k-points, spin-polarised, light settings): 47 s on 4 vCPUs (AMD EPYC).", "PBEsol+U single point, 3 runs (13 atoms, 16 k-points, spin-polarised): 9 to 14 s each on 4 vCPUs (AMD EPYC), summing to 34 s.", "Together these used 52 vCPU-minutes."]}}